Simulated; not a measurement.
{"series": "Paramagnetic pairs with Be on a site of Ga in β-Ga₂O₃, at the charge 0", "what_changes": "its partner (a small v is a vacancy)", "about": "These values are gathered from the members' own records, and the series may have further members that aren't given here. A pair of members is compared in the methods that have both. The methods disagree on it if two put it in opposite orders, each by more than any stated margin, and it's otherwise too close to tell if one is within that margin. Signs are counted likewise. A percentage is null where the mean size is within the margin. Agreement between methods doesn't show that they're right.", "quantities": [{"quantity": "the principal hyperfine coupling of ⁶⁹Ga, for the shell and along the axis where it's largest in HSE06, in MHz", "methods_and_checks": ["These are calculated by DFT in VASP, in HSE06, a dielectric-dependent PBE0, r²SCAN and PBEsol, all at HSE06's static structure, with no spin–orbit coupling. Even in the hybrids, a small isotropic part can be off by tens of per cent or more for that reason, as each record's tests on radicals show. Each cell has one k-point. For the same spin density a coupling goes as 1/S. Against measured couplings, HSE06's median error in size was 7% for nuclei other than transition-metal guests' own, which passed our check, and 39% for those, which missed it: d³ and d⁵ ions were too small, and the d⁷ and d⁸ ions of Co, Ni and Cu too large."], "members": [{"member": "Al_Ga, S = 1/2", "note": "on site 1 of Ga's 2 kinds (4 O at a mean 1.84 Å in the crystal) and site 2 of Ga's 2 kinds (6 O at a mean 2.00 Å in the crystal)", "HSE06": -54.4, "DD-PBE0": -53.9, "r²SCAN": -56.1, "PBEsol": -58.3}, {"member": "C_O, S = 1/2", "note": "on site 1 of Ga's 2 kinds (4 O at a mean 1.84 Å in the crystal) and site 3 of O's 3 kinds (3 Ga at a mean 1.87 Å in the crystal); never the lowest charge", "HSE06": 101.0, "DD-PBE0": 99.4, "r²SCAN": 119.0, "PBEsol": 133.0}, {"member": "Fe_Ga, S = 2", "note": "on site 1 of Ga's 2 kinds (4 O at a mean 1.84 Å in the crystal) and site 2 of Ga's 2 kinds (6 O at a mean 2.00 Å in the crystal); another state is close", "HSE06": 18.6, "DD-PBE0": 18.8, "r²SCAN": 20.8, "PBEsol": 25.4}, {"member": "In_Ga, S = 1/2", "note": "on site 1 of Ga's 2 kinds (4 O at a mean 1.84 Å in the crystal) and site 2 of Ga's 2 kinds (6 O at a mean 2.00 Å in the crystal)", "HSE06": -44.7, "DD-PBE0": -44.3, "r²SCAN": -45.6, "PBEsol": -45.8}, {"member": "Li_Ga, S = 1/2", "note": "on site 1 of Ga's 2 kinds (4 O at a mean 1.84 Å in the crystal) and site 1 of Ga's 2 kinds (4 O at a mean 1.84 Å in the crystal)", "HSE06": -75.9, "DD-PBE0": -76.0, "r²SCAN": -78.7, "PBEsol": -65.8}, {"member": "S_O, S = 1/2", "note": "on site 1 of Ga's 2 kinds (4 O at a mean 1.84 Å in the crystal) and site 1 of O's 3 kinds (3 Ga at a mean 1.91 Å in the crystal); never the lowest charge", "HSE06": -52.5, "DD-PBE0": -52.5, "r²SCAN": -56.5, "PBEsol": -46.4}, {"member": "v_O, S = 1/2", "note": "on site 1 of Ga's 2 kinds (4 O at a mean 1.84 Å in the crystal) and site 1 of O's 3 kinds (3 Ga at a mean 1.91 Å in the crystal); never the lowest charge", "HSE06": 1270.0, "DD-PBE0": 1273.0, "r²SCAN": 1274.0, "PBEsol": 1104.0}], "agreement": {"margin": 1.0, "all methods": {"on_each_member's_sign": {"agree": 7, "disagree": 0}, "on_each_pair's_order": {"agree": 19, "disagree": 0, "too_close_to_tell": 2}}, "DD-PBE0 against HSE06": {"on_each_member's_sign": {"agree": 7, "disagree": 0}, "on_each_pair's_order": {"agree": 21, "disagree": 0}, "mean_difference": 0.343, "mean_absolute_difference_as_percent_of_the_mean_size": 0.4, "mean_absolute_difference_in_changes_between_members_as_percent_of_their_mean_size": 0.3}, "r²SCAN against HSE06": {"on_each_member's_sign": {"agree": 7, "disagree": 0}, "on_each_pair's_order": {"agree": 20, "disagree": 0, "too_close_to_tell": 1}, "mean_difference": 2.11, "mean_absolute_difference_as_percent_of_the_mean_size": 2.1, "mean_absolute_difference_in_changes_between_members_as_percent_of_their_mean_size": 1.9}, "PBEsol against HSE06": {"on_each_member's_sign": {"agree": 7, "disagree": 0}, "on_each_pair's_order": {"agree": 20, "disagree": 0, "too_close_to_tell": 1}, "mean_difference": -16.6, "mean_absolute_difference_as_percent_of_the_mean_size": 14.0, "mean_absolute_difference_in_changes_between_members_as_percent_of_their_mean_size": 14.3}}}, {"quantity": "the principal hyperfine coupling of ¹⁷O, for the shell and along the axis where it's largest in HSE06, in MHz", "methods_and_checks": ["These are calculated by DFT in VASP, in HSE06, a dielectric-dependent PBE0, r²SCAN and PBEsol, all at HSE06's static structure, with no spin–orbit coupling. Even in the hybrids, a small isotropic part can be off by tens of per cent or more for that reason, as each record's tests on radicals show. Each cell has one k-point. For the same spin density a coupling goes as 1/S. Against measured couplings, HSE06's median error in size was 7% for nuclei other than transition-metal guests' own, which passed our check, and 39% for those, which missed it: d³ and d⁵ ions were too small, and the d⁷ and d⁸ ions of Co, Ni and Cu too large."], "members": [{"member": "Al_Ga, S = 1/2", "note": "on site 1 of Ga's 2 kinds (4 O at a mean 1.84 Å in the crystal) and site 2 of Ga's 2 kinds (6 O at a mean 2.00 Å in the crystal)", "HSE06": -318.0, "DD-PBE0": -321.0, "r²SCAN": -351.0, "PBEsol": -221.0}, {"member": "C_O, S = 1/2", "note": "on site 1 of Ga's 2 kinds (4 O at a mean 1.84 Å in the crystal) and site 3 of O's 3 kinds (3 Ga at a mean 1.87 Å in the crystal); never the lowest charge", "HSE06": -25.7, "DD-PBE0": -25.8, "r²SCAN": -35.3, "PBEsol": -22.1}, {"member": "Fe_Ga, S = 2", "note": "on site 1 of Ga's 2 kinds (4 O at a mean 1.84 Å in the crystal) and site 2 of Ga's 2 kinds (6 O at a mean 2.00 Å in the crystal); another state is close", "HSE06": -27.9, "DD-PBE0": -28.4, "r²SCAN": -26.6, "PBEsol": -20.5}, {"member": "In_Ga, S = 1/2", "note": "on site 1 of Ga's 2 kinds (4 O at a mean 1.84 Å in the crystal) and site 2 of Ga's 2 kinds (6 O at a mean 2.00 Å in the crystal)", "HSE06": -311.0, "DD-PBE0": -315.0, "r²SCAN": -331.0, "PBEsol": -203.0}, {"member": "Li_Ga, S = 1/2", "note": "on site 1 of Ga's 2 kinds (4 O at a mean 1.84 Å in the crystal) and site 1 of Ga's 2 kinds (4 O at a mean 1.84 Å in the crystal)", "HSE06": -284.0, "DD-PBE0": -288.0, "r²SCAN": -293.0, "PBEsol": -209.0}, {"member": "S_O, S = 1/2", "note": "on site 1 of Ga's 2 kinds (4 O at a mean 1.84 Å in the crystal) and site 1 of O's 3 kinds (3 Ga at a mean 1.91 Å in the crystal); never the lowest charge", "HSE06": -27.9, "DD-PBE0": -27.8, "r²SCAN": -31.5, "PBEsol": -28.3}, {"member": "v_O, S = 1/2", "note": "on site 1 of Ga's 2 kinds (4 O at a mean 1.84 Å in the crystal) and site 1 of O's 3 kinds (3 Ga at a mean 1.91 Å in the crystal); never the lowest charge", "HSE06": -163.0, "DD-PBE0": -164.0, "r²SCAN": -157.0, "PBEsol": -143.0}], "agreement": {"margin": 1.0, "all methods": {"on_each_member's_sign": {"agree": 7, "disagree": 0}, "on_each_pair's_order": {"agree": 17, "disagree": 3, "too_close_to_tell": 1}}, "DD-PBE0 against HSE06": {"on_each_member's_sign": {"agree": 7, "disagree": 0}, "on_each_pair's_order": {"agree": 20, "disagree": 0, "too_close_to_tell": 1}, "mean_difference": -1.79, "mean_absolute_difference_as_percent_of_the_mean_size": 1.1, "mean_absolute_difference_in_changes_between_members_as_percent_of_their_mean_size": 1.3}, "r²SCAN against HSE06": {"on_each_member's_sign": {"agree": 7, "disagree": 0}, "on_each_pair's_order": {"agree": 18, "disagree": 2, "too_close_to_tell": 1}, "mean_difference": -9.7, "mean_absolute_difference_as_percent_of_the_mean_size": 7.1, "mean_absolute_difference_in_changes_between_members_as_percent_of_their_mean_size": 9.7}, "PBEsol against HSE06": {"on_each_member's_sign": {"agree": 7, "disagree": 0}, "on_each_pair's_order": {"agree": 18, "disagree": 2, "too_close_to_tell": 1}, "mean_difference": 44.4, "mean_absolute_difference_as_percent_of_the_mean_size": 26.9, "mean_absolute_difference_in_changes_between_members_as_percent_of_their_mean_size": 34.1}}}]}